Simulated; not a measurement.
{"formula": "Mg6CrN5", "space_group": "P6_3/mcm", "property": "effective masses", "method": {"name": "r²SCAN without spin–orbit coupling or phonons, as the bare bands' conductivity masses, averaged over each edge's carriers at 300 K", "program": "The DFT code and BoltzTraP2 26.3.1", "known_error": "We have no test on magnets or on bands as narrow as its electrons' and holes', whose masses depend strongly on the functional, and whose real carriers often hop as small polarons."}, "notes": ["A carrier's mass is the harmonic mean over directions.", "The distance to the next band is the least at one k-point, among the states within 0.1 eV of the edge.", "The masses are averaged over magnetic domains.", "The moments are held in their order, which a real crystal may have lost at 300 K. Another order, even of nearly the same energy, can halve or double a heavy mass.", "Values are capped at 50 mₑ. A heavier mass is only rough, and the interpolation's noise can make it far too light.", "The remaining notes are on the crystal's structure and ground state.", "r²SCAN can choose the wrong magnetic order, or give one to a crystal that really has none."], "caution": "Some of these results are doubtful; see the notes after them.", "values": {"electron_mass_mₑ": "over 50", "electron_masses_by_direction_mₑ": {"in the ab plane": "over 50", "along c": "over 50"}, "electron_density_of_states_mass_mₑ": 25, "effective_density_of_conduction_states_at_300_K_per_cm3": 3.1e+21, "conduction_bottom_at": "Γ", "distance_to_the_next_conduction_band_of_its_spin_eV": 0.08, "hole_mass_mₑ": 45, "hole_masses_by_direction_mₑ": {"in the ab plane": 32, "along c": "over 50"}, "hole_density_of_states_mass_mₑ": 20, "effective_density_of_valence_states_at_300_K_per_cm3": 2.3e+21, "valence_top_at": "L", "distance_to_the_next_valence_band_of_its_spin_eV": 0.69}, "structure": {"cell": {"a": 5.609, "c": 10.882}, "sites": [["Mg", "12k", 0.4082, 0, 0.1155], ["Cr", "2a", 0, 0, 0.25], ["N", "4d", "1/3", "2/3", 0], ["N", "6g", 0.6886, 0, 0.25]], "relaxed_in": "r²SCAN", "starting_structure": "a guess, made by putting other elements into a known structure and scaling its cell"}, "ground_state": {"method": "r²SCAN", "program": "dft", "energy_above_hull_meV_per_atom": 127, "magnetic_order": "antiferromagnetic"}, "notes_on_the_results": {"notes": ["The conduction band comes within 0.02 eV of its bottom at L too.", "Electrons, whose edge lies at Γ: 68 mₑ in the ab plane and 100 along c, with a harmonic mean of 77. Their band comes within 0.02 eV of that edge at L, where the gap counts as direct. Their density-of-states mass, with all bands and valleys, is 25.0 mₑ. At the edge's own wavevector, the next band of its spin lies 0.08 eV higher. Among the states within 0.1 eV of the edge, that vertical distance is no smaller.", "Holes, whose edge lies at L: 31.8 mₑ in the ab plane and 280 along c, with a harmonic mean of 45.1. Their density-of-states mass, with all bands and valleys, is 20.4 mₑ. At the edge's own wavevector, the next band of its spin lies 0.99 eV lower. Among the states within 0.1 eV of the edge, that vertical distance falls to about 0.69 eV.", "HSE06 puts a band edge in another valley, so the masses may differ from these.", "The gap of these bands, 1.00 eV, is well under HSE06's, 2.15, but HSE06 can overstate the gaps of such compounds, so either may be the nearer.", "The remaining notes are on the crystal's structure and ground state.", "A distortion to a lower symmetry shifts atoms by up to 0.07 Å, which is averaged out in the structure that is given.", "Without a U, the gap in r²SCAN of a compound with moments on an open d shell can be several times too narrow."]}, "run_times": {"this_property": ["r²SCAN single point with band energies, 7 runs (24 atoms, 144 k-points, spin-polarised): from 32 s (bands at 1 k-point) to 2.3 min (bands at 320 k-points) on 16 vCPUs (AMD EPYC), summing to 7.6 min.", "BoltzTraP2, band interpolation and Boltzmann transport (24 atoms, 6 bands, 198 irreducible k-points): 7 s on 4 vCPUs (Intel Xeon).", "Together these used 2.0 vCPU-hours."]}}